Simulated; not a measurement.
{"formula": "Al2Te5", "space_group": "Cmc2_1", "property": "Bader charges", "method": {"name": "r²SCAN+rVV10, with Bader's analysis of the density", "program": "our DFT code", "known_error": "In our tests on over 100 crystals, our DFT code's and VASP's mean charges of an element differed by 0.01 e in the median, and by about 0.3 e at most, in perchlorates, where our DFT code's match a calculation with all the electrons."}, "notes": ["Sites are numbered by element in the order of the structure's list, and are given only where an element's atoms differ by 0.05 e or more.", "A Bader charge is not an oxidation state: in a salt it's usually smaller, and in an alloy it also counts how the atoms share the space.", "Our own script averages the atoms' charges, and gives any maximum of the density on a bond between two like atoms of a non-metal or metalloid to those atoms.", "The values leave out spin–orbit coupling.", "The remaining notes are on the crystal's structure and ground state.", "The gap in r²SCAN+rVV10 is typically 20 to 30% too narrow, by our tests.", "With spin–orbit coupling a gap in r²SCAN+rVV10 is usually too narrow, so it needn't be nearer the real one than the gap without."], "values": {"mean_charges_e": {"Al": 1.96, "Te": -0.79}, "charges_of_unlike_sites_e": {"Te1": -1.34, "Te2": -0.7, "Te3": -0.66, "Te4": 0.1, "Te5": -1.33}, "mean_basin_volumes_Å3": {"Al": 8.5, "Te": 42.7}}, "structure": {"cell": {"a": 4.163, "b": 16.017, "c": 13.818}, "sites": [["Al", "4a", 0, 0.002, 0], ["Al", "4a", 0, 0.3867, 0.3529], ["Te", "4a", 0, 0.0153, 0.8073], ["Te", "4a", 0, 0.146, 0.5717], ["Te", "4a", 0, 0.2406, 0.2747], ["Te", "4a", 0, 0.307, 0.9225], ["Te", "4a", 0, 0.4003, 0.5465]], "relaxed_in": "r²SCAN+rVV10", "starting_structure": "a guess, made by putting other elements into another crystal's structure, and relaxing or resizing it with learned potentials"}, "ground_state": {"method": "r²SCAN+rVV10", "program": "our DFT code", "energy_above_hull_meV_per_atom": 0, "magnetic_order": "none"}, "run_times": {"this_property": ["Our DFT code, r²SCAN+rVV10 single point with Bader charges (14 atoms, 96 k-points): 21 s on 16 vCPUs (AMD EPYC)."]}}